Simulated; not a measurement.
{"series": "Ordered monolayers: R–PO(OH)₂ → RPO₃H* + H*; bare monoclinic ZrO₂(-111); 3.38 molecules per nm²", "what_changes": "the tail", "about": "These values are gathered from the members' own records, and the series may have further members that aren't given here. A pair of members is compared in the methods that have both. The methods disagree on it if two put it in opposite orders, each by more than any stated margin, and it's otherwise too close to tell if one is within that margin. Signs are counted likewise. A percentage is null where the mean size is within the margin. Agreement between methods doesn't show that they're right.", "quantities": [{"quantity": "the energy of the equation, per molecule, in eV", "methods_and_checks": ["Plane-wave PAW DFT in VASP 6.6.1, at 0 K with no vibrations. rev-vdW-DF2 relaxed the structures, and r²SCAN+rVV10, optB88-vdW and BEEF-vdW are single points on those. These calculations missed our marks against measured monolayers, as their changes of work function are off by 69 to 87%, mostly too negative, and their energies are unchecked. A second, harder search of 55 random layers found a packing over 0.1 eV lower for 3 of them, by up to 0.3 eV (16%). It moved their changes of work function, which depend strongly on the packing, by about 0.14 eV (12%) on average, and by up to 1.6 eV."], "members": [{"member": "R = 1H,1H,2H,2H-perfluorohexyl", "rev-vdW-DF2": -3.39, "r²SCAN+rVV10": -3.8, "optB88-vdW": -3.82, "BEEF-vdW": -2.95}, {"member": "R = pentafluorophenyl", "note": "Protons moved as it relaxed. In each cell the molecules have given 4 to the face, where by the equation they give 3. The values are of the relaxed structure.", "rev-vdW-DF2": -3.37, "r²SCAN+rVV10": -3.76, "optB88-vdW": -3.71, "BEEF-vdW": -2.81}, {"member": "R = 1H,1H,2H,2H-perfluorodecyl", "note": "Protons moved as it relaxed. In each cell the molecules have given 4 to the face, where by the equation they give 3. The values are of the relaxed structure.", "rev-vdW-DF2": -3.53, "r²SCAN+rVV10": -4.03, "optB88-vdW": -4.17, "BEEF-vdW": -3.18}], "agreement": {"margin": 0.1, "all methods": {"on_each_member's_sign": {"agree": 3, "disagree": 0}, "on_each_pair's_order": {"agree": 2, "disagree": 0, "too_close_to_tell": 1}}, "r²SCAN+rVV10 against rev-vdW-DF2": {"on_each_member's_sign": {"agree": 3, "disagree": 0}, "on_each_pair's_order": {"agree": 2, "disagree": 0, "too_close_to_tell": 1}, "mean_difference": -0.433, "mean_absolute_difference_as_percent_of_the_mean_size": 12.6, "mean_absolute_difference_in_changes_between_members_as_percent_of_their_mean_size": 68.8}, "optB88-vdW against rev-vdW-DF2": {"on_each_member's_sign": {"agree": 3, "disagree": 0}, "on_each_pair's_order": {"agree": 2, "disagree": 0, "too_close_to_tell": 1}, "mean_difference": -0.47, "mean_absolute_difference_as_percent_of_the_mean_size": 13.7, "mean_absolute_difference_in_changes_between_members_as_percent_of_their_mean_size": 187.5}, "BEEF-vdW against rev-vdW-DF2": {"on_each_member's_sign": {"agree": 3, "disagree": 0}, "on_each_pair's_order": {"agree": 2, "disagree": 0, "too_close_to_tell": 1}, "mean_difference": 0.45, "mean_absolute_difference_as_percent_of_the_mean_size": 13.1, "mean_absolute_difference_in_changes_between_members_as_percent_of_their_mean_size": 131.3}}}, {"quantity": "the change of work function, in eV", "methods_and_checks": ["Plane-wave PAW DFT in VASP 6.6.1, at 0 K with no vibrations. rev-vdW-DF2 relaxed the structures, and r²SCAN+rVV10, optB88-vdW and BEEF-vdW are single points on those. These calculations missed our marks against measured monolayers, as their changes of work function are off by 69 to 87%, mostly too negative, and their energies are unchecked. A second, harder search of 55 random layers found a packing over 0.1 eV lower for 3 of them, by up to 0.3 eV (16%). It moved their changes of work function, which depend strongly on the packing, by about 0.14 eV (12%) on average, and by up to 1.6 eV."], "members": [{"member": "R = 1H,1H,2H,2H-perfluorohexyl", "rev-vdW-DF2": 0.48, "r²SCAN+rVV10": 0.54, "optB88-vdW": 0.49, "BEEF-vdW": 0.58}, {"member": "R = pentafluorophenyl", "note": "Protons moved as it relaxed. In each cell the molecules have given 4 to the face, where by the equation they give 3. The values are of the relaxed structure.", "rev-vdW-DF2": 0.35, "r²SCAN+rVV10": 0.39, "optB88-vdW": 0.37, "BEEF-vdW": 0.49}, {"member": "R = 1H,1H,2H,2H-perfluorodecyl", "note": "Protons moved as it relaxed. In each cell the molecules have given 4 to the face, where by the equation they give 3. The values are of the relaxed structure.", "rev-vdW-DF2": 0.46, "r²SCAN+rVV10": 0.54, "optB88-vdW": 0.47, "BEEF-vdW": 0.6}], "agreement": {"margin": 0.3, "all methods": {"on_each_member's_sign": {"agree": 3, "disagree": 0}, "on_each_pair's_order": {"agree": 0, "disagree": 0, "too_close_to_tell": 3}}, "r²SCAN+rVV10 against rev-vdW-DF2": {"on_each_member's_sign": {"agree": 3, "disagree": 0}, "on_each_pair's_order": {"agree": 0, "disagree": 0, "too_close_to_tell": 3}, "mean_difference": 0.06, "mean_absolute_difference_as_percent_of_the_mean_size": 14.0, "mean_absolute_difference_in_changes_between_members_as_percent_of_their_mean_size": null}, "optB88-vdW against rev-vdW-DF2": {"on_each_member's_sign": {"agree": 3, "disagree": 0}, "on_each_pair's_order": {"agree": 0, "disagree": 0, "too_close_to_tell": 3}, "mean_difference": 0.0133, "mean_absolute_difference_as_percent_of_the_mean_size": 3.1, "mean_absolute_difference_in_changes_between_members_as_percent_of_their_mean_size": null}, "BEEF-vdW against rev-vdW-DF2": {"on_each_member's_sign": {"agree": 3, "disagree": 0}, "on_each_pair's_order": {"agree": 0, "disagree": 0, "too_close_to_tell": 3}, "mean_difference": 0.127, "mean_absolute_difference_as_percent_of_the_mean_size": 29.5, "mean_absolute_difference_in_changes_between_members_as_percent_of_their_mean_size": null}}}]}